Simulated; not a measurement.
{"subject": "Segregation of N to the Σ7 (0001) twist boundary of Ru (hcp)", "series": ["Guests at the Σ7 (0001) twist boundary of Ru (hcp), in which the guest changes", "N at the grain boundaries of Ru (hcp), in which the boundary changes", "N at the Σ7 (0001) twist boundary of hcp metals, in which the host changes"], "method": "Plane-wave PAW r²SCAN, at a cutoff of 510 eV, with no spin–orbit coupling, zero-point energy or entropy. The periodic cell has 252 sites and one guest for every 1.33 nm² of the boundary, 12.4 Å from its images. Its size is fixed, and its second boundary, whose atoms are held, is 12.9 Å away. The learned potential PET-MAD proposed forms at the boundary from 55 starts. r²SCAN relaxed 7 of those forms, mostly the likeliest to be lowest. The perfect crystal, in a cell of 96 sites, was searched likewise. The starts had the guest both on sites and in holes, and an atom that it replaces goes to the perfect crystal. A guest beside a vacancy wasn't tried, and a large one may lie lower there. Relaxations ran to 0.015 eV/Å, looser than the program's default, on 4 k-points with a Gaussian smearing of 0.25 eV. Each energy is a single point on 20 k-points, at a smearing of 0.15 eV, with a search for lower electronic states, extrapolated to no smearing. In those the program solves a few k-points and interpolates to the rest, which isn't its default, and the search's trials take a coarser mesh. The other cells' meshes are about as dense. The other methods are such single points on r²SCAN's lowest structures, scaled to their own volume of Ru: PBEsol (480 eV, lengths × 0.9954) and RPBE (480 eV, lengths × 1.0116). Neighbours are an element's atoms up to 1.25 times as far as its nearest. A segregation energy is a form's energy less that of the guest's lowest form in the perfect crystal, so a negative one means that the boundary binds it. Whether the guest would dissolve or precipitate isn't tested.", "known_errors": "In our tests on 14 cases in metals, twice the area moved the lowest segregation energy by 0.04 eV on average (6% of the mean size, and at most 0.20 eV), and the change in the work of separation by 0.05 eV on average (5% of the mean size, and at most 0.39 eV). Harder searches on other potentials found a form over 0.05 eV lower, in the bulk or at the boundary, in none of 40 random cases, and on the faces in 1 of 40.", "lab_check": "This sort missed its lab check, of segregation energies in metals. Differences between guests' enthalpies in one metal were off by 0.43 eV, or 139% of their measured size. The median of three of our higher-energy boundaries stood for a polycrystal. Ours is the lowest site's energy at 0 K, while a measurement is made hot, and averages over many sites.", "clean_boundary": {"method": "r²SCAN", "crystal": "hcp", "sigma": 7, "disorientation_deg": 21.79, "energy_J_m2": 1.159, "excess_volume_A": 0.14, "work_of_separation_J_m2": 4.52, "roomiest_hole_radius_A": 1.98, "roomiest_hole_radius_in_the_bulk_A": 1.89, "repeat_in_coincidence_cells": 1, "found_by": "A search of 5,149 trials on interatomic potentials, ranked by the learned PET-MAD, varied the grains' slide, the boundary's number of atoms and its repeat, at the crystal's composition. r²SCAN relaxed the lowest candidates, and this is the lowest of those that ended soundly, or the simplest that ties with it. Another form lies within 3% of its energy."}, "in_the_perfect_crystal": [{"form": "interstitial", "r²SCAN": {"nearest_site_of_the_clean_cell_A": 1.89, "guest_to_neighbours_A": {"Ru": [2.0, 2.01, 2.01, 2.01, 2.01, 2.01]}, "guest_Voronoi_volume_A3": 8.1, "largest_move_of_the_host_A": 0.12, "guest_Bader_charge_e": -1.13}}, {"form": "interstitial", "r²SCAN": {"nearest_site_of_the_clean_cell_A": 1.5, "guest_to_neighbours_A": {"Ru": [1.84, 1.87, 1.87, 1.87]}, "guest_Voronoi_volume_A3": 9.5, "largest_move_of_the_host_A": 0.33, "guest_Bader_charge_e": -0.99, "above_the_lowest_eV": 0.19}}], "at_the_boundary": [{"form": "interstitial, on the plane", "such_places_per_nm2": 6.77, "r²SCAN": {"nearest_site_of_the_clean_cell_A": 1.72, "guest_to_neighbours_A": {"Ru": [1.96, 1.96, 2.05, 2.05, 2.15, 2.17]}, "guest_Voronoi_volume_A3": 9.1, "largest_move_of_the_host_A": 0.25, "guest_Bader_charge_e": -1.09, "segregation_energy_eV": -1.51}}, {"form": "interstitial, 0.2 Å from the plane", "such_places_per_nm2": 13.54, "r²SCAN": {"nearest_site_of_the_clean_cell_A": 1.68, "guest_to_neighbours_A": {"Ru": [1.91, 1.95, 1.96, 1.98, 2.14]}, "guest_Voronoi_volume_A3": 8.9, "largest_move_of_the_host_A": 0.26, "guest_Bader_charge_e": -1.07, "segregation_energy_eV": -1.11}}, {"form": "interstitial, on the plane", "such_places_per_nm2": 2.26, "r²SCAN": {"nearest_site_of_the_clean_cell_A": 1.98, "guest_to_neighbours_A": {"Ru": [2.06, 2.06, 2.06, 2.06, 2.06, 2.06]}, "guest_Voronoi_volume_A3": 9.1, "largest_move_of_the_host_A": 0.09, "guest_Bader_charge_e": -1.11, "segregation_energy_eV": -0.92}}, {"form": "interstitial, 2.0 Å from the plane", "such_places_per_nm2": 13.54, "r²SCAN": {"nearest_site_of_the_clean_cell_A": 1.73, "guest_to_neighbours_A": {"Ru": [1.95, 1.96, 1.96, 2.06, 2.08, 2.16]}, "guest_Voronoi_volume_A3": 8.4, "largest_move_of_the_host_A": 0.24, "guest_Bader_charge_e": -1.11, "segregation_energy_eV": -0.51}}, {"form": "interstitial, 2.0 Å from the plane", "such_places_per_nm2": 4.51, "r²SCAN": {"nearest_site_of_the_clean_cell_A": 1.78, "guest_to_neighbours_A": {"Ru": [1.95, 1.95, 1.95, 2.09, 2.09, 2.09]}, "guest_Voronoi_volume_A3": 8.3, "largest_move_of_the_host_A": 0.19, "guest_Bader_charge_e": -1.12, "segregation_energy_eV": -0.46}}, {"form": "interstitial, 2.0 Å from the plane", "such_places_per_nm2": 13.54, "r²SCAN": {"nearest_site_of_the_clean_cell_A": 1.72, "guest_to_neighbours_A": {"Ru": [1.94, 1.94, 1.96, 2.04, 2.07, 2.15]}, "guest_Voronoi_volume_A3": 8.2, "largest_move_of_the_host_A": 0.22, "guest_Bader_charge_e": -1.11, "segregation_energy_eV": -0.45}}], "lowest_form": {"segregation_energy_eV": {"r²SCAN": -1.51, "PBEsol": -1.51, "RPBE": -1.38}, "agreement": "The methods agree on the sign. In r²SCAN, PBEsol and RPBE the boundary binds the guest. They span 0.13 eV, or 9% of the largest."}, "cohesion": {"method": "The cell is parted at the weakest cut that was found for the clean boundary (others may be as weak) by 13 Å of vacuum, with a dipole correction, and relaxed. The change in the work of separation is the guest's energy on the faces less that in its lowest form at the boundary (Rice and Wang's measure), so a positive one strengthens it and a negative one embrittles it. This is ideal brittle parting, with no plasticity, and it matters only as far as the guest gathers there. r²SCAN relaxed 2 of the potential's forms on the faces.", "lab_check": "This sort passed its lab check, of the sign of a guest's effect on cohesion in metals. Most of those measurements are loose, and the size of the change is unchecked.", "with_the_guest_in_its_lowest_form_on_or_just_under_either_face": {"form": "added, 1.0 Å beyond the outermost plane of a face", "r²SCAN": {"guest_to_neighbours_A": {"Ru": [1.91, 1.91, 1.91]}, "largest_move_of_the_host_A": 0.13, "guest_Bader_charge_e": -0.93, "change_in_work_function_eV": 0.06, "segregation_energy_eV": -3.1}, "change_in_work_of_separation_eV_per_guest": {"r²SCAN": -1.59, "PBEsol": -1.52, "RPBE": -1.64}, "at_this_coverage": {"r²SCAN": {"J_m2": -0.19, "percent_of_the_clean_work": -4.2}}, "agreement": "The methods agree on the sign. In r²SCAN, PBEsol and RPBE it lowers the work of separation of the boundary. They span 0.12 eV, or 7% of the largest."}, "with_the_guest_left_where_that_cut_finds_it": "the same form"}, "structure": {"about": "The lowest form at the boundary, relaxed in r²SCAN, in Å, from the guest outwards. The boundary is normal to z.", "cell": [[12.392, 0.0, 0.0], [-6.196, 10.732, 0.0], [0.0, 0.0, 25.844]], "atoms": "N 0.00 0.00 0.00; Ru -1.16 -0.91 1.29; Ru 0.19 1.45 -1.30; Ru 1.62 -0.32 1.20; Ru 1.08 -1.25 -1.21; Ru -0.22 1.76 1.22; Ru -1.64 -0.70 -1.23; Ru 2.86 0.83 -1.13; Ru 0.71 -2.91 1.12; Ru 0.11 0.21 3.31; Ru -0.14 -0.21 -3.31; Ru -2.92 1.18 1.19; Ru -2.49 1.93 -1.20; Ru 2.49 2.27 1.15; Ru -0.73 -3.29 -1.16; Ru 1.94 3.40 -1.16; Ru -1.98 -3.39 1.15; Ru -0.74 3.88 -1.18; Ru -3.74 -1.31 1.17; Ru -0.79 -2.38 3.30; Ru 1.66 1.87 -3.31; Ru 1.87 -1.84 3.27; Ru 2.52 -0.70 -3.28; Ru -2.58 -0.31 3.30; Ru -1.03 2.38 -3.31; Ru 3.72 -1.65 -1.18; Ru 3.29 -2.41 1.17; Ru -1.69 2.26 3.26; Ru -2.81 0.33 -3.27; Ru 4.20 0.18 1.15; Ru 1.93 -3.73 -1.16; Ru 2.76 0.72 3.30; Ru 0.75 -2.76 -3.31; Ru 0.99 2.77 3.25; Ru -1.97 3.75 1.13; Ru -1.91 -2.25 -3.26; Ru -4.24 -0.18 -1.14; Ru 0.69 4.29 1.09; Ru -3.37 -2.75 -1.10; Ru 4.52 2.88 -1.20; Ru -0.23 -5.36 1.19; Ru 4.28 1.33 -3.27; Ru 0.99 -4.38 3.26; Ru -3.44 -2.85 3.31; Ru 0.74 4.40 -3.32; Ru -1.07 -0.80 5.41; Ru 0.15 1.33 -5.42; Ru 5.46 0.31 -1.16; Ru 2.46 -4.90 1.15; Ru 1.59 -0.29 5.40; Ru -5.48 0.72 1.09; Ru -3.38 4.38 -1.10; Ru 1.04 -1.24 -5.41; Ru -0.19 1.76 5.40; Ru -1.63 -0.72 -5.41; Ru -4.33 1.76 3.26; Ru -3.70 2.87 -3.27; Ru 4.50 -1.32 3.27; Ru 3.39 -3.24 -3.28; Ru -4.63 3.30 1.16; Ru -5.18 2.35 -1.17; Ru -0.78 4.80 3.26; Ru -4.56 -1.73 -3.27; Ru 3.65 3.26 3.25; Ru 3.29 4.73 1.17; Ru -1.01 -4.80 -3.26; Ru -2.47 -5.22 -1.18; Ru 3.39 3.91 -3.27; Ru -1.70 -4.90 3.26; Ru 0.70 -2.85 5.39; Ru 2.81 0.81 -5.40; Ru -5.22 -0.80 3.26; Ru -1.92 4.91 -3.27; Ru -2.85 1.25 5.41; Ru -2.52 1.84 -5.42; Ru 5.19 -1.22 -3.26; Ru 3.65 -3.90 3.25; Ru 4.51 -4.27 -1.20; Ru 5.96 -1.78 1.19; Ru 2.46 2.27 5.39; Ru -0.74 -3.27 -5.40; Ru -3.43 4.30 3.29; Ru -5.45 0.82 -3.30; Ru 5.41 1.22 3.26; Ru 1.64 -5.30 -3.27; Ru 1.86 5.33 3.25; Ru -3.69 -4.28 -3.26; Ru -1.97 -3.36 5.39; Ru 1.92 3.37 -5.40; Ru -3.74 -1.31 5.39; Ru -0.74 3.89 -5.40; Ru 3.35 -2.34 5.39; Ru 3.69 -1.74 -5.40; Ru 4.24 0.22 5.38; Ru 1.91 -3.79 -5.39; Ru -1.96 3.80 5.38; Ru -4.28 -0.21 -5.39; Ru 6.41 -2.29 -1.19; Ru 0.70 4.31 5.36; Ru 5.19 -4.42 1.18; Ru -3.39 -2.76 -5.37; Ru 0.12 0.24 7.54; Ru -0.16 -0.23 -7.55; Ru 5.46 0.30 -5.39; Ru 2.47 -4.89 5.38; Ru -5.50 0.74 5.36; Ru -3.40 4.39 -5.37; Ru -7.21 2.74 1.19; Ru -5.99 4.87 -1.20; Ru -4.61 3.29 5.38; Ru -5.17 2.34 -5.39; Ru 6.04 -3.79 -3.26; Ru 6.31 -3.35 3.25; Ru -6.09 3.80 3.25; Ru -6.35 3.36 -3.26; Ru -0.77 -2.32 7.54; Ru 1.62 1.82 -7.55; Ru -2.54 -0.28 7.54; Ru 3.34 4.81 5.39; Ru -1.03 2.34 -7.54; Ru -2.51 -5.31 -5.40; Ru 1.89 -1.81 7.54; Ru 2.50 -0.74 -7.55; Ru -1.66 2.28 7.53; Ru -2.82 0.29 -7.54; Ru 2.77 0.75 7.56; Ru 0.73 -2.78 -7.57; Ru 1.00 2.80 7.54; Ru -1.93 -2.27 -7.55; Ru 6.00 -1.82 5.39; Ru 4.57 -4.30 -5.40; Ru 5.13 -4.38 5.39; Ru 6.35 -2.26 -5.40; Ru 7.21 -4.81 -1.17; Ru 7.77 -3.85 1.16; Ru 1.00 -4.36 7.54; Ru -3.43 -2.83 7.56; Ru 0.73 4.38 -7.57; Ru 4.27 1.31 -7.55; Ru -4.32 1.77 7.54; Ru -3.70 2.84 -7.55; Ru 4.53 -1.30 7.53; Ru 3.38 -3.28 -7.54; Ru -0.77 4.84 7.54; Ru 3.66 3.30 7.53; Ru -4.58 -1.76 -7.55; Ru -1.03 -4.82 -7.54; Ru -1.66 -4.88 7.53; Ru 3.38 3.87 -7.54; Ru -5.20 -0.78 7.54; Ru -1.93 4.89 -7.55; Ru 3.66 -3.86 7.53; Ru 5.16 -1.25 -7.54; Ru -3.43 4.33 7.56; Ru -5.47 0.80 -7.56; Ru 5.43 1.26 7.54; Ru 1.62 -5.34 -7.55; Ru 1.88 5.35 7.54; Ru -3.70 -4.31 -7.55; Ru -7.27 2.78 5.39; Ru -6.05 4.90 -5.40; Ru -1.04 -0.77 9.66; Ru 0.14 1.28 -9.67; Ru 1.60 -0.27 9.66; Ru 1.03 -1.26 -9.67; Ru -0.18 1.80 9.66; Ru -1.66 -0.75 -9.67; Ru -6.39 5.34 5.39; Ru -7.83 2.86 -5.40; Ru 0.71 -2.82 9.62; Ru 2.79 0.79 -9.63; Ru -2.84 1.26 9.67; Ru -2.51 1.82 -9.68; Ru 7.78 -3.87 5.38; Ru 7.23 -4.81 -5.39; Ru 2.47 2.29 9.67; Ru -0.75 -3.29 -9.67; Ru 6.31 -3.33 7.53; Ru 6.04 -3.81 -7.54; Ru -1.95 -3.32 9.66; Ru -6.08 3.82 7.53; Ru 1.89 3.34 -9.67; Ru -6.35 3.35 -7.54; Ru -3.72 -1.29 9.67; Ru -0.75 3.86 -9.68; Ru 3.36 -2.32 9.67; Ru 3.68 -1.75 -9.67; Ru 4.25 0.26 9.66; Ru 1.89 -3.82 -9.67; Ru -1.95 3.84 9.66; Ru 0.71 4.34 9.62; Ru -4.30 -0.24 -9.67; Ru -3.41 -2.79 -9.63; Ru -0.18 -5.36 9.67; Ru 4.54 2.83 -9.68; Ru 2.47 -4.87 9.66; Ru -5.49 0.76 9.62; Ru 5.45 0.28 -9.67; Ru -3.41 4.36 -9.63; Ru -4.59 3.31 9.66; Ru -5.17 2.31 -9.67; Ru 3.35 4.83 9.66; Ru -2.51 -5.33 -9.67; Ru 6.01 -1.78 9.67; Ru 4.54 -4.33 -9.67; Ru 0.17 0.32 11.73; Ru -0.19 -0.32 -11.74; Ru 5.16 -4.35 9.66; Ru 6.34 -2.30 -9.67; Ru -2.51 -0.32 11.73; Ru -0.75 -2.28 11.76; Ru -0.98 2.32 -11.74; Ru 1.59 1.78 -11.77; Ru 1.90 -1.80 11.76; Ru 2.50 -0.76 -11.77; Ru -1.71 2.32 11.73; Ru -2.87 0.32 -11.74; Ru 0.99 2.82 11.76; Ru -1.95 -2.28 -11.77; Ru 2.78 0.77 11.82; Ru 0.72 -2.80 -11.83; Ru -7.24 2.80 9.66; Ru -6.05 4.86 -9.67; Ru 0.99 -4.34 11.76; Ru 4.25 1.30 -11.77; Ru -3.41 -2.80 11.82; Ru 4.48 -1.26 11.73; Ru 0.72 4.35 -11.83; Ru 3.32 -3.26 -11.74; Ru -4.29 1.78 11.76; Ru -3.69 2.82 -11.77; Ru 3.69 3.26 11.73; Ru -0.98 -4.83 -11.74; Ru -0.75 4.87 11.76; Ru -4.60 -1.80 -11.77; Ru -1.71 -4.83 11.73; Ru 3.33 3.89 -11.74; Ru -5.20 -0.76 11.76; Ru -1.95 4.87 -11.77; Ru 3.69 -3.89 11.73; Ru 5.21 -1.26 -11.74; Ru 7.80 -3.84 9.66; Ru 7.22 -4.84 -9.67; Ru -3.41 4.35 11.82; Ru -5.48 0.77 -11.83; Ru 1.90 5.36 11.76; Ru -3.69 -4.34 -11.77; Ru -6.94 1.30 11.76; Ru -4.60 5.36 -11.77; Ru 6.37 -3.26 11.73; Ru -6.02 3.89 11.73; Ru 6.01 -3.89 -11.74; Ru -6.39 3.26 -11.74"}, "run_times": ["relaxations with the learned potential PET-MAD, which propose the guest's sites, 3 runs (96 to 252 atoms): 95 to 832 s each on 16 vCPUs (AMD EPYC).", "r²SCAN relaxation, 4 runs (96 to 97 atoms): 80 to 244 s each on 8 vCPUs (AMD EPYC).", "r²SCAN single point, with a search for lower electronic states, in the DFT code, 3 runs (96 to 97 atoms): 664 to 996 s each on 8 vCPUs (AMD EPYC).", "PBEsol stresses of the perfect crystal, for its lattice, in the DFT code (2 atoms): 13 s on 16 vCPUs (AMD EPYC).", "PBEsol single point, with a search for lower electronic states, in the DFT code, 2 runs (96 to 97 atoms): 510 to 578 s each on 8 vCPUs (AMD EPYC).", "RPBE stresses of the perfect crystal, for its lattice, in the DFT code (2 atoms): 13 s on 16 vCPUs (AMD EPYC).", "RPBE single point, with a search for lower electronic states, in the DFT code, 2 runs (96 to 97 atoms): 440 to 588 s each on 8 vCPUs (AMD EPYC).", "r²SCAN relaxation, 14 runs (252 to 253 atoms): 19 to 44 s each on one H200.", "r²SCAN single point, with a search for lower electronic states, in the DFT code, 9 runs (252 to 253 atoms): 96 to 154 s each on one H200.", "PBEsol single point, with a search for lower electronic states, in the DFT code, 4 runs (252 to 253 atoms): 55 to 86 s each on one H200.", "RPBE single point, with a search for lower electronic states, in the DFT code, 4 runs (252 to 253 atoms): 61 to 77 s each on one H200."]}